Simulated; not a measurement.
{"material": "I-43d Cu₁₅Si₄(100) on I4/mmm Ba₂ZrS₄(001)", "family": "metals on semiconductors and insulators", "design": {"substrate": "Ba2ZrS4", "film": "Cu15Si4", "fit": 1}, "method": "One abrupt interface between two stoichiometric slabs in vacuum, at 0 K, with the film strained to the substrate. Indices are on the axes of each space group's standard setting. Each crystal was relaxed beforehand in r²SCAN+rVV10 in VASP. The learned potential PET-MAD ranked its faces and endings, and with D3 chose the arrangement, and but for magnetic metals and some other magnets set the film's thinning and inner displacements and each slab's far face, which DFT holds as they are. r²SCAN+rVV10 in our DFT code (PAW, 480 eV, dipole correction) relaxed up to 6 Å on each side of the interface, and the same atoms of each slab alone, for up to three pairs of endings. The values are those of the pair with the highest work of separation less the cost of its two cuts, which is the potential's less what the bare slabs gain in DFT. Band edges are those of the unstrained bulk crystals in HSE06, plus any spin–orbit shift from r²SCAN in VASP, lined up by the atoms' potentials in each slab's middle, and followed to the interface along any field there.", "check_against_measurements": {"summary": "The barriers were compared with published measurements on 249 pairs, whatever face was measured and with a pair's two barriers related by its measured gap, and were 0.45 eV off for electrons and 0.53 for holes (root mean square), with the largest misses on wide gaps. Their differences between two substrates under one metal beat predicting none, though for electrons only narrowly without the gaps of over 5 eV, but those between two metals on one substrate didn't: they were 0.44 eV off against 0.38, though 70% of those measured at 0.2 eV or more had the right sign. The works were compared with those of 62 pairs, mostly from liquid drops on ceramics or glass and then raised by 28% (the median by which the solid metals' calculated surface energies exceed their liquids' measured surface tensions), and were 0.76 J/m² too high on average, most of all on nitrides, SiC and diamond, and their differences were worse than predicting none (1.04 against 0.54 J/m²). The dipole is unchecked. Where two metals' barriers were calculated to differ by 0.65 eV or more, the measured difference was typically a third of that, so a ranking of metals is the calculation's, and may not hold in real contacts. The 25 electron barriers that were calculated at 0.6 eV or less, with 1.5 eV or more for holes, were 0.5 eV too low on average. About a fifth of the library was added after this comparison: most of its magnets, ordered alloys and semimetals, every crystal of over 24 atoms, and those with Pr, Nd or a noble gas. Eleven electron barriers with those metals, seven of them Cr's, were then 0.77 eV off, or 0.43 without Cr on BN, which was 2.2 eV too low. Three more were stopped unfinished.", "properties": {"electron barrier": {"bar": "missed, with an error in a change of substrate of 0.63 eV, against a bar of 0.40 and 1.31 for predicting no change", "least_change_taken_as_resolved": "0.65 eV"}, "hole barrier": {"bar": "missed, with an error in a change of substrate of 0.80 eV, against a bar of 0.40 and 1.71 for predicting no change", "least_change_taken_as_resolved": "0.8 eV"}}, "failed": {"a barrier's change between two metals on one substrate": "an error of 0.44 eV, against a bar of 0.40 and 0.38 for predicting no change", "work of separation": "an error in a change of 1.04 J/m², against a bar of 0.45 and 0.54 for predicting no change"}}, "known_limit": "Against measurements of liquid metals on crystals with a gap, this method's works of separation did worse than predicting no change. They are those of ideal, clean faces, and can be many times the measured ones, above all on diamond, SiC and nitrides. Our DFT code often warns that a k-mesh, which is shifted off Γ, lacks the crystal's symmetry. For 107 bulk crystals with that warning, the HSE06 gaps were within 0.1 eV of VASP's. Its effect on the slabs is untested.", "warnings": ["Only those faces of Cu₁₅Si₄ that have small cells were tried, so it may have one of lower energy.", "Nothing tests how far the two crystals would react in time, or whether this interface could be grown. Other faces, endings or oxygen contents can give very different values."], "caution": "Some of these results are doubtful; see the notes after them.", "substrate": {"formula": "Ba2ZrS4", "space_group": "I4/mmm", "lattice_lengths_A": [4.958, 4.958, 15.764], "face": "(001)", "cells_in_the_ending": 1, "outer_planes_before_relaxing": "S, Ba at 0.3 Å, ZrS₂ at 2.6 Å", "on_the_relaxed_bare_face": "each element's outermost atom lies at a depth of 0.0 Å for S, 0.4 Å for Ba and 2.5 Å for Zr", "hse06_gap_eV": 1.36, "r2scan_rvv10_gap_without_spin_orbit_coupling_eV": 0.9, "spin_orbit_coupling_included": true, "bare_ionisation_energy_eV": 4.93, "bare_electron_affinity_eV": 3.57}, "film": {"formula": "Cu15Si4", "space_group": "I-43d", "lattice_lengths_A": [9.591, 9.591, 9.591], "face": "(100)", "cells_in_the_ending": 1, "outer_planes_before_relaxing": "Cu₂Si₂, Cu₄ at 0.6 Å, Cu₃ at 0.9 Å, Cu₂ at 1.2 Å", "on_the_relaxed_bare_face": "each element's outermost atom lies at a depth of 0.0 Å for Si and 0.1 Å for Cu", "note": "The lattice lengths are the unstrained crystal's, and the bare levels the strained film's.", "bare_work_function_eV": 4.62}, "fit": "1 cell of Cu₁₅Si₄(100) on 4 of Ba₂ZrS₄(001), with [001] along [010], in 98.3 Å² and 179 atoms; the film is strained by +3.4% and +3.4% in the plane and −4.0% along its normal", "values": {"electron_barrier_eV": -0.53, "hole_barrier_eV": 1.89, "work_of_separation_J_per_m2": 1.0, "shortest_distance_across_A": 2.22, "interface_dipole_eV": 1.58}, "standard_errors": {"work_of_separation_J_per_m2": 0.02, "electron_barrier_eV": 0.55, "hole_barrier_eV": 0.55, "interface_dipole_eV": 0.55}, "definitions": {"electron_barrier_eV": "The substrate's conduction edge less the Fermi level.", "hole_barrier_eV": "The Fermi level less the substrate's valence edge.", "work_of_separation_J_per_m2": "The energy to part the interface into two relaxed slabs, with the film still strained.", "shortest_distance_across_A": "The shortest distance between an atom of the substrate and one of the film.", "interface_dipole_eV": "How far joining raises the film's levels against the substrate's, from where a common vacuum level puts them.", "standard_errors": "Rough allowances for tied endings, a field in a slab, charge in r²SCAN's bands or a semimetal's gap on the k-mesh. They aren't statistical, and leave out the method's own error."}, "search": ["the learned potential PET-MAD, with D3's dispersion, relaxed 30 placings of 3 pairs of endings, and has a work of separation of 1.19 J/m² for this one", "Ba₂ZrS₄ ends, before relaxing and in one cell of its face, in S, Ba at 0.3 Å, ZrS₂ at 2.6 Å", "Cu₁₅Si₄ ends, before relaxing and in one cell of its face, in Cu₂Si₂, Cu₄ at 0.6 Å, Cu₃ at 0.9 Å, Cu₂ at 1.2 Å"], "other_endings": ["in the same DFT with Cu₁₅Si₄ ending in Cu, Cu₂Si₂ at 0.4 Å, Cu₄ at 1.0 Å, Cu₃ at 1.3 Å (the cut goes through a plane of Cu₂, and leaves it partly filled, with Cu), which ranks 0.00 J/m² behind: electron barrier −0.84 eV, hole barrier 2.20 eV, dipole +1.88 eV and work of separation 0.99 J/m², with a bare work function of 4.61 eV for Cu₁₅Si₄ and Si–S nearest across (its joined cell's furthest atom, of S, moved 0.78 Å; less sure, for charge in r²SCAN's own bands, a negative barrier and the start of a reaction or of mixing)", "in the same DFT with Cu₁₅Si₄ ending in Cu₂, Cu₂Si₂ at 0.4 Å, Cu₄ at 1.0 Å, Cu₃ at 1.3 Å, which ranks 0.04 J/m² behind: electron barrier −0.49 eV, hole barrier 1.85 eV, dipole +1.57 eV and work of separation 0.96 J/m², with a bare work function of 4.65 eV for Cu₁₅Si₄ and Cu–S nearest across (its joined cell's furthest atom, of Cu, moved 0.65 Å; less sure, for charge in r²SCAN's own bands and a negative barrier)", "another pair of endings ties with the first, in this ranking or in the potential's alone, so its values could have come first"], "bonding": "shortest distance across 2.22 Å (Si–S, the film's atom first); contacts within 1.17 times their covalent radii and 0.7 Å of both atoms' shortest: Si–S 1.0 per nm² at 2.22 Å, Cu–S 5.1 per nm² at 2.28–2.64 Å, Cu–Ba 7.1 per nm² at 3.23–3.84 Å, Si–Ba 3.1 per nm² at 3.46–3.78 Å", "structure": {"cell_A": [[9.917, 0.0, 0.0], [0.0, 9.917, 0.0], [0.0, 0.0, 48.0]], "symbols": "S Ba Zr S S Ba S S Ba Zr S S Ba S S Ba Zr S S Ba S S Ba Zr S S Ba S S Ba Zr S S Ba S S Ba Zr S S Ba S S Ba Zr S S Ba S S Ba Zr S S Ba S S Ba Zr S S Ba S S Ba Zr S S Ba S S Ba Zr S S Ba S S Ba Zr S S Ba S Cu Cu Cu Cu Si Si Cu Cu Cu Cu Cu Cu Cu Cu Cu Si Si Cu Cu Cu Cu Cu Cu Si Si Cu Cu Cu Cu Cu Cu Cu Cu Cu Si Si Cu Cu Cu Cu Cu Cu Si Si Cu Cu Cu Cu Cu Cu Cu Cu Cu Si Si Cu Cu Cu Cu Cu Cu Si Si Cu Cu Cu Cu Cu Cu Cu Cu Cu Si Si Cu Cu Cu Cu Cu Cu Si Si Cu Cu Cu Cu Cu Cu Cu Cu Cu Si Si Cu Cu", "substrate_atoms": 84, "positions_from_the_learned_potential_A": [[4.95, 4.95, 7.36], [2.49, 2.48, 7.79], [4.96, 4.96, 9.9], [2.48, 4.96, 9.93], [4.96, 2.48, 9.93], [2.48, 2.48, 12.17], [0.0, 0.0, 12.51], [2.48, 2.48, 15.23], [0.0, 0.0, 15.58], [2.48, 2.48, 17.81], [4.96, 2.48, 17.81], [2.48, 4.96, 17.81], [4.96, 4.96, 20.05], [2.48, 2.48, 20.39], [4.96, 4.96, 23.12], [2.48, 2.48, 23.46], [0.01, 9.89, 25.62], [2.49, 0.03, 25.73], [0.02, 2.48, 25.9], [2.66, 2.51, 27.83], [0.05, 9.46, 28.22], [4.95, 9.91, 7.36], [2.49, 7.44, 7.79], [4.96, 9.91, 9.9], [2.48, 9.91, 9.93], [4.96, 7.44, 9.93], [2.48, 7.44, 12.17], [0.0, 4.96, 12.51], [2.48, 7.44, 15.23], [0.0, 4.96, 15.58], [2.48, 7.44, 17.81], [4.96, 7.44, 17.81], [2.48, 9.92, 17.81], [4.96, 9.92, 20.05], [2.48, 7.44, 20.39], [4.96, 9.92, 23.12], [2.48, 7.44, 23.46], [9.9, 4.97, 25.59], [2.46, 5.01, 25.87], [9.91, 7.42, 25.59], [2.67, 7.59, 27.97], [9.49, 5.22, 28.31], [9.91, 4.95, 7.36], [7.44, 2.48, 7.79], [0.0, 4.96, 9.9], [7.44, 4.96, 9.93], [0.01, 2.48, 9.93], [7.44, 2.48, 12.17], [4.96, 0.0, 12.51], [7.44, 2.48, 15.23], [4.96, 0.0, 15.58], [7.44, 2.48, 17.81], [9.92, 2.48, 17.81], [7.44, 4.96, 17.81], [9.92, 4.96, 20.05], [7.44, 2.48, 20.39], [9.92, 4.96, 23.12], [7.44, 2.48, 23.46], [4.97, 0.03, 25.64], [7.45, 0.03, 25.69], [4.94, 2.5, 25.61], [7.26, 2.52, 27.82], [5.05, 0.13, 28.3], [9.91, 9.91, 7.36], [7.44, 7.44, 7.79], [0.0, 9.91, 9.9], [7.44, 9.91, 9.93], [0.01, 7.44, 9.93], [7.44, 7.44, 12.17], [4.96, 4.96, 12.51], [7.44, 7.44, 15.23], [4.96, 4.96, 15.58], [7.44, 7.44, 17.81], [9.92, 7.44, 17.81], [7.44, 9.92, 17.81], [9.92, 9.92, 20.05], [7.44, 7.44, 20.39], [9.92, 9.92, 23.12], [7.44, 7.44, 23.46], [4.94, 4.97, 25.64], [7.42, 4.95, 25.67], [4.93, 7.45, 25.7], [7.25, 7.5, 27.79], [5.08, 4.89, 28.38], [1.4, 1.15, 40.64], [8.87, 6.66, 40.64], [9.16, 9.82, 40.54], [1.11, 7.91, 40.54], [7.14, 8.33, 40.49], [3.13, 9.41, 40.49], [5.5, 0.15, 40.12], [4.77, 7.67, 40.12], [3.04, 5.36, 39.79], [7.22, 2.45, 39.79], [5.13, 3.91, 39.8], [3.56, 1.82, 39.76], [6.7, 6.0, 39.76], [8.74, 4.35, 39.58], [1.53, 3.46, 39.58], [0.71, 5.89, 39.25], [9.56, 1.93, 39.25], [1.3, 9.55, 38.82], [8.97, 8.18, 38.82], [2.75, 7.56, 38.7], [7.52, 0.26, 38.7], [3.94, 9.72, 38.22], [6.32, 8.02, 38.22], [4.77, 5.93, 38.34], [5.49, 1.89, 38.34], [6.62, 4.31, 37.94], [3.63, 3.5, 37.94], [8.55, 6.03, 37.68], [1.72, 1.79, 37.68], [0.17, 3.91, 37.58], [2.27, 5.5, 37.37], [8.0, 2.31, 37.37], [9.62, 0.4, 37.22], [0.65, 7.41, 37.22], [8.09, 8.47, 36.7], [2.17, 9.26, 36.7], [4.32, 7.67, 36.74], [5.94, 0.15, 36.74], [6.41, 6.34, 36.39], [3.86, 1.48, 36.39], [4.32, 5.02, 36.08], [5.94, 2.8, 36.08], [2.17, 3.47, 36.0], [8.09, 4.35, 36.0], [0.56, 5.28, 35.58], [9.7, 2.53, 35.57], [7.98, 0.55, 35.38], [2.28, 7.26, 35.37], [0.17, 8.86, 35.25], [8.49, 6.76, 35.13], [1.78, 1.06, 35.13], [3.85, 9.24, 34.98], [6.44, 8.49, 34.94], [5.56, 1.02, 34.51], [4.76, 6.8, 34.51], [6.24, 4.74, 34.45], [4.13, 3.11, 34.41], [7.48, 2.62, 34.09], [2.77, 5.17, 34.14], [8.72, 4.84, 33.73], [1.54, 3.05, 33.77], [9.65, 0.88, 33.77], [0.6, 6.94, 33.73], [1.58, 9.17, 33.32], [8.65, 8.48, 33.33], [3.47, 1.02, 33.25], [6.78, 6.8, 33.13], [5.12, 9.0, 32.89], [7.14, 0.45, 32.85], [3.14, 7.29, 32.91], [4.82, 5.35, 32.52], [5.45, 2.28, 32.35], [3.3, 3.52, 32.2], [7.03, 4.13, 32.16], [9.34, 2.85, 32.5], [0.91, 5.05, 32.46], [1.36, 1.34, 32.02], [8.95, 6.52, 31.75], [9.09, 0.13, 31.49], [1.37, 7.64, 31.32], [7.23, 8.34, 31.28], [3.14, 9.27, 31.4], [5.56, 0.11, 30.61], [4.82, 7.47, 31.06], [2.96, 5.56, 30.9], [7.45, 2.09, 30.99], [5.06, 3.9, 30.47], [3.53, 1.63, 30.81], [6.7, 5.93, 30.75], [8.81, 4.25, 30.51], [1.47, 3.48, 30.75], [0.72, 5.76, 30.14], [9.7, 1.98, 30.24], [1.31, 0.05, 30.03], [9.36, 8.13, 29.98]], "relaxed_positions_A": [[4.95, 4.95, 7.36], [2.49, 2.48, 7.79], [4.96, 4.96, 9.9], [2.48, 4.96, 9.93], [4.96, 2.48, 9.93], [2.48, 2.48, 12.17], [0.0, 0.0, 12.51], [2.48, 2.48, 15.23], [0.0, 0.0, 15.58], [2.48, 2.48, 17.81], [4.96, 2.48, 17.81], [2.48, 4.96, 17.81], [4.96, 4.96, 20.05], [2.48, 2.48, 20.39], [4.96, 4.96, 23.12], [2.48, 2.48, 23.46], [0.01, 9.9, 25.64], [2.49, 0.04, 25.72], [0.02, 2.48, 25.92], [2.65, 2.51, 27.84], [0.06, 9.44, 28.22], [4.95, 9.91, 7.36], [2.49, 7.44, 7.79], [4.96, 9.91, 9.9], [2.48, 9.91, 9.93], [4.96, 7.44, 9.93], [2.48, 7.44, 12.17], [0.0, 4.96, 12.51], [2.48, 7.44, 15.23], [0.0, 4.96, 15.58], [2.48, 7.44, 17.81], [4.96, 7.44, 17.81], [2.48, 9.92, 17.81], [4.96, 9.92, 20.05], [2.48, 7.44, 20.39], [4.96, 9.92, 23.12], [2.48, 7.44, 23.46], [9.91, 4.98, 25.61], [2.46, 5.0, 25.86], [9.91, 7.43, 25.56], [2.63, 7.58, 27.94], [9.5, 5.29, 28.29], [9.91, 4.95, 7.36], [7.44, 2.48, 7.79], [0.0, 4.96, 9.9], [7.44, 4.96, 9.93], [0.01, 2.48, 9.93], [7.44, 2.48, 12.17], [4.96, 0.0, 12.51], [7.44, 2.48, 15.23], [4.96, 0.0, 15.58], [7.44, 2.48, 17.81], [9.92, 2.48, 17.81], [7.44, 4.96, 17.81], [9.92, 4.96, 20.05], [7.44, 2.48, 20.39], [9.92, 4.96, 23.12], [7.44, 2.48, 23.46], [4.97, 0.03, 25.66], [7.45, 0.03, 25.67], [4.94, 2.5, 25.59], [7.27, 2.49, 27.83], [5.07, 0.09, 28.27], [9.91, 9.91, 7.36], [7.44, 7.44, 7.79], [0.0, 9.91, 9.9], [7.44, 9.91, 9.93], [0.01, 7.44, 9.93], [7.44, 7.44, 12.17], [4.96, 4.96, 12.51], [7.44, 7.44, 15.23], [4.96, 4.96, 15.58], [7.44, 7.44, 17.81], [9.92, 7.44, 17.81], [7.44, 9.92, 17.81], [9.92, 9.92, 20.05], [7.44, 7.44, 20.39], [9.92, 9.92, 23.12], [7.44, 7.44, 23.46], [4.95, 4.96, 25.66], [7.43, 4.96, 25.68], [4.92, 7.44, 25.68], [7.23, 7.5, 27.79], [5.05, 4.84, 28.36], [1.4, 1.16, 40.69], [8.87, 6.67, 40.7], [9.15, 9.82, 40.59], [1.11, 7.92, 40.59], [7.14, 8.33, 40.54], [3.13, 9.41, 40.55], [5.5, 0.16, 40.17], [4.77, 7.68, 40.18], [3.04, 5.37, 39.85], [7.22, 2.46, 39.85], [5.13, 3.91, 39.86], [3.56, 1.82, 39.82], [6.7, 6.01, 39.81], [8.74, 4.36, 39.63], [1.53, 3.46, 39.63], [0.71, 5.89, 39.3], [9.56, 1.93, 39.3], [1.3, 9.56, 38.88], [8.97, 8.18, 38.88], [2.74, 7.56, 38.76], [7.52, 0.26, 38.76], [3.94, 9.72, 38.27], [6.32, 8.03, 38.27], [4.77, 5.94, 38.39], [5.49, 1.9, 38.39], [6.62, 4.32, 37.99], [3.63, 3.51, 37.99], [8.55, 6.03, 37.73], [1.72, 1.79, 37.73], [0.17, 3.91, 37.64], [2.27, 5.51, 37.42], [8.0, 2.32, 37.42], [9.62, 0.41, 37.28], [0.65, 7.42, 37.28], [8.09, 8.48, 36.76], [2.17, 9.27, 36.76], [4.32, 7.68, 36.8], [5.94, 0.15, 36.8], [6.41, 6.34, 36.45], [3.86, 1.49, 36.44], [4.32, 5.02, 36.13], [5.94, 2.8, 36.13], [2.17, 3.48, 36.06], [8.09, 4.36, 36.06], [0.56, 5.29, 35.63], [9.7, 2.54, 35.63], [7.98, 0.56, 35.43], [2.28, 7.27, 35.43], [0.17, 8.87, 35.31], [8.49, 6.76, 35.19], [1.78, 1.07, 35.19], [3.82, 9.24, 35.02], [6.44, 8.5, 34.98], [5.55, 1.02, 34.55], [4.75, 6.81, 34.55], [6.25, 4.76, 34.5], [4.13, 3.11, 34.46], [7.46, 2.62, 34.13], [2.77, 5.18, 34.17], [8.74, 4.84, 33.79], [1.55, 3.05, 33.81], [9.64, 0.85, 33.8], [0.61, 6.93, 33.76], [1.59, 9.17, 33.34], [8.67, 8.48, 33.34], [3.45, 1.04, 33.29], [6.8, 6.82, 33.19], [5.1, 9.0, 32.93], [7.13, 0.43, 32.9], [3.12, 7.3, 32.95], [4.83, 5.38, 32.56], [5.44, 2.27, 32.38], [3.32, 3.52, 32.22], [7.01, 4.16, 32.21], [9.34, 2.84, 32.56], [0.92, 5.04, 32.49], [1.34, 1.35, 32.05], [8.97, 6.52, 31.79], [9.05, 0.16, 31.49], [1.39, 7.64, 31.31], [7.23, 8.34, 31.3], [3.15, 9.27, 31.41], [5.56, 0.11, 30.64], [4.82, 7.49, 31.09], [2.96, 5.58, 30.94], [7.45, 2.13, 31.04], [5.05, 3.96, 30.5], [3.51, 1.63, 30.84], [6.71, 5.98, 30.82], [8.82, 4.28, 30.63], [1.49, 3.48, 30.77], [0.71, 5.75, 30.14], [9.7, 2.01, 30.25], [1.3, 0.05, 30.06], [9.34, 8.14, 30.01]], "largest_force_eV_per_A": 0.028}, "notes_on_the_results": {"warnings": ["The Fermi level has reached r²SCAN's own conduction band, whose carriers hold it back, so the barriers are less sure. The edges are read just behind the relaxed atoms.", "A negative barrier's size isn't reliable, since the edges were corrected after the charge had settled, and the k-mesh misses the band's extremum. It means that there is little or no barrier, and that the other is about the gap."]}, "run_times": ["structure search with the learned potential PET-MAD and D3 (179 atoms): 492 s on 16 vCPUs (AMD EPYC).", "r²SCAN+rVV10 potentials and edges of a bulk crystal in our DFT code (7 atoms): 7 s on 16 vCPUs (AMD EPYC).", "HSE06 band edges of a bulk crystal in our DFT code (7 atoms): 10 s on 16 vCPUs (AMD EPYC).", "r²SCAN+rVV10 relaxation of a slab in our DFT code, 7 runs (84 to 179 atoms): 34 to 653 s each on 16 vCPUs (AMD EPYC, Intel Xeon).", "r²SCAN+rVV10 single point of a slab in our DFT code, 3 runs (179 atoms): 306 to 613 s each on 60 vCPUs (Intel Xeon).", "r²SCAN+rVV10 single point of a slab in our DFT code, 4 runs (84 to 95 atoms): 162 to 385 s each on 16 vCPUs (Intel Xeon)."]}